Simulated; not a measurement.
{"reaction": "Ni(tmeda)Cl2 + BH3 → NiH(tmeda)Cl + BH2Cl", "what": "Exchange of ligands in the gas: Cl on Ni changes places with H on the B of BH3.", "abbreviations": {"tmeda": "tetramethylethylenediamine, C6H16N2"}, "about": "One reaction of two uncharged molecules in the gas. The first is a precursor for atomic layer or chemical vapour deposition, a fragment of one or the product of its earlier exchanges, and the other a co-reactant, etchant, by-product or radical that it may meet. Such reactions run where doses overlap, and are only analogues of those on a surface. The reaction was listed by rule, so the same pair may react faster in another way, and its molecules may never have been made. Each is taken as a monomer, though some, such as BH3 and many of Al's, dimerise. Formulas show which atoms are joined, and no multiple bonds.", "method": {"program": "PySCF 2.15.1, in Gaussian basis sets with density fitting. Elements beyond Kr have scalar-relativistic core potentials, and lighter ones no relativity.", "search": "The learned potential OrbMol-v2 searched each molecule's shapes, conformers and spins. It sought the path from random guesses with the bonds half made, and by drawing the free molecules together, and followed each saddle down on both sides. Isomers of one complex are taken to interconvert freely.", "structures": "The lowest few forms of each molecule and the lowest path's saddles were relaxed in ωB97X-D3(BJ), in def2-TZVP with def2-SVP on C and H. So were that path's intermediates, and the reactants' complex and the deepest one where the potential binds them by over 34 kJ/mol, in one whole spin. That functional also gave the harmonic vibrations (by finite differences), the dipoles, the Mayer bond orders and the Hirshfeld charges, whose free atoms are spherical, spin-restricted Hartree–Fock ones. A structure that is marked as repeated is ωB97X-V's instead, as are its vibrations.", "energies": "Single points on those structures in def2-TZVPD, with no counterpoise correction. ωB97M-V is the main method, and each molecule has the spin that is lowest in it. Open shells are unrestricted, and so is a singlet saddle, pair's complex or molecule with a partly filled d shell, where ωB97X-D3(BJ) finds that lower. Those states were tested for stability only in that functional, from which the others start. The d⁰ molecules of Cr, Ru and Os were tested too, unless a doubt says otherwise, but are taken as open shells only where all four functionals prefer that by 8 kJ/mol or more, since exact exchange favours it. Other singlet molecules are restricted and untested. r²SCAN has no exact exchange, and usually puts barriers too low. Spin–orbit coupling is left out, but for the levels of free O, OH and halogen atoms, which are from separate first-order PBE0 runs in our DFT code.", "thermal_terms": "Ideal gases at 1 bar, of rigid rotors with unscaled harmonic vibrations, each in one conformer. The entropy of modes under about 100 cm⁻¹ is damped by Grimme's formula. All the methods share these terms.", "rates": "Transition-state theory from the free reactants over each saddle, with Eckart's tunnelling. That is in series with their meeting, as hard spheres 5 Å across, and with the products' parting, by detailed balance with such a meeting (or for a single product, with its falling apart at kT/h). They're forward rates, in the limit of high pressure, with any complex in a steady state. An error of 10 kJ/mol changes one eightfold at 300 °C. The shared entropies' error can be tenfold too, and isn't in the spread."}, "known_errors": ["Against measurements on small molecules, ωB97M-V missed three of our five marks. Its reaction enthalpies are off by 7 kJ/mol on average (8%) in 27 cases with no transition metal, which passed, and by 20 (24%) in 14 with one, which missed. Its 16 rates of abstraction are off threefold on average, which passed. Its 12 other rates are off twentyfold, and their changes between like cases by 106%, which missed. The worst are its only two of transition metals: Ti(NMe2)4 with NH3 is ten million times too slow, for no known reason, and Fe(CO)4 with H2, which changes spin, 20,000 times too fast. Its 20 activation energies are off by 7 kJ/mol (42%), which missed. In that order CCSD(T), which lacks that Ti case, is off by 6%, 16%, elevenfold, eightfold and 21%. Four more cases have no calculated rate. Nearly all the rates are of silanes and germanes, and none is of Mo, W, Ru, Rh or Ir, nor of an exchange between centres, a silylation, an addition to an oxo or a transfer of O.", "In 47 random cases with a rate, most of them small, a separate search from other random starts gave one over ten times higher in 1 (2%), by 300,000 times, and over ten times lower in 2.", "DFT refines only the potential's lowest saddle for a stage, unless that fails. "], "molecules": {"Ni(tmeda)Cl2": {"spin": "triplet", "reacting_bonds": ["Ni–Cl 2.21 Å, order 0.83"], "charges_e": ["Ni +0.28"], "dipole_D": 8.09, "symmetry_number": 2}, "BH3": {"spin": "singlet", "reacting_bonds": ["B–H 1.20 Å, order 0.98"], "charges_e": ["B +0.18"], "dipole_D": 0.0, "symmetry_number": 6}, "NiH(tmeda)Cl": {"spin": "triplet", "other_spins_over_it_kJ_mol": {"singlet": {"ωB97M-V": 5.5, "PW6B95-D3(BJ)": 1.2, "PBE0-D3(BJ)": 8.5, "r²SCAN-D4": -13.3}}, "reacting_bonds": ["Ni–H 1.56 Å, order 0.90"], "charges_e": ["Ni +0.18"], "dipole_D": 7.26, "symmetry_number": 1}, "BH2Cl": {"spin": "singlet", "reacting_bonds": ["B–Cl 1.74 Å, order 1.32"], "charges_e": ["B +0.17"], "dipole_D": 0.64, "symmetry_number": 2}}, "reaction_enthalpy_at_298_K_kJ_mol": {"ωB97M-V": 69.6, "PW6B95-D3(BJ)": 69.7, "PBE0-D3(BJ)": 66.9, "r²SCAN-D4": 64.2, "range": "5.5 kJ/mol, 8% of their mean size", "signs": "agree"}, "of_which_zero_point_kJ_mol": -0.8, "reaction_entropy_at_298_K_J_mol_K": 23.3, "ωB97M-V_reaction_free_energy_at_1_bar_kJ_mol": {"100 °C": 60.8, "200 °C": 58.4, "300 °C": 56.0, "400 °C": 53.6}, "paths": [{"whole_spin": "triplet", "tries": 88, "path": "The lowest found. A lower one may exist.", "stages": [{"repeated": "So it was repeated in ωB97X-V, which gave any structure and vibrations here.", "no_barrier": "On the potential the free reactants can fall together into an intermediate with both the old and the new bonds with no barrier. ωB97X-V single points at 22 places on that approach, from -11 to -91 kJ/mol over those molecules in their lowest spins (with the zero of the first run), show none over 4 kJ/mol, though one between two of them wouldn't show, and that functional and basis tend to bind more than ωB97M-V does."}, {"no_barrier": "On the potential the free products can fall together into an intermediate with both the old and the new bonds with no barrier. ωB97X-D3(BJ) single points at 20 places on that approach, from -12 to -176 kJ/mol over those molecules in their lowest spins, show none over 4 kJ/mol, though one between two of them wouldn't show, and that functional and basis tend to bind more than ωB97M-V does."}], "lowest_complexes_found": [{"what": "the reactants' complex", "enthalpy_over_the_free_reactants_at_298_K_kJ_mol": {"ωB97M-V": -59.4, "PW6B95-D3(BJ)": -65.4, "PBE0-D3(BJ)": -71.5, "r²SCAN-D4": -70.2, "range": "12.1 kJ/mol, 18% of their mean size", "signs": "agree"}, "entropy_at_298_K_J_mol_K": -141.8, "parting": ["Ni–Cl 2.27 Å, order 0.68", "B–H 1.21 Å, order 0.89"], "forming": ["Ni–H 3.58 Å, order 0.00", "B–Cl 2.06 Å, order 0.62"], "charge_on_the_first_reactants_atoms_e": 0.37, "spin_on_them": 2.0}]}], "rates": {"no_saddle": "The methods enter only by the reaction's free energy, so their agreement says nothing of the rate's error.", "°C": [100, 200, 300, 400], "log10_rate_constant_cm3_per_molecule_and_s": {"ωB97M-V": [-18.0, -15.8, -14.5, -13.5], "PW6B95-D3(BJ)": [-18.0, -15.9, -14.5, -13.5], "PBE0-D3(BJ)": [-17.6, -15.5, -14.2, -13.3], "r²SCAN-D4": [-17.2, -15.2, -14.0, -13.1], "range": [0.8, 0.7, 0.5, 0.4]}, "ωB97M-V_log10_chance_per_collision": [-8.7, -6.7, -5.3, -4.4], "ωB97M-V_limited_at_300_°C_by": "the products' parting, so this is only a ceiling, and the need to line up can make the real rate far lower"}, "doubts": ["Some of these results are doubtful; see the notes after them."], "notes_on_the_results": {"doubts": ["NiH(tmeda)Cl is lower as a singlet in r²SCAN-D4 (13 kJ/mol), but every method's values are for the triplet."]}, "run_times": ["search over shapes, conformers and spins, with the learned potential OrbMol-v2, 2 runs (27 atoms): 116 to 150 s each on 16 vCPUs (AMD EPYC).", "ωB97X-D3(BJ) relaxations and vibrations, and single points in four functionals, in PySCF, 2 runs (27 atoms): 5,144 to 5,583 s each on 16 vCPUs (AMD EPYC, Intel Xeon).", "search over shapes, conformers and spins, with the learned potential OrbMol-v2, 2 runs (4 atoms): 12 to 13 s each on 4 vCPUs (AMD EPYC).", "ωB97X-D3(BJ) relaxations and vibrations, and single points in four functionals, in PySCF, 2 runs (4 atoms): 14 to 18 s each on 4 vCPUs (AMD EPYC).", "search for a reaction's path, with the learned potential OrbMol-v2 (31 atoms): 987 s on 16 vCPUs (AMD EPYC).", "ωB97X-D3(BJ) single points along a path, and a saddle search from its top, in PySCF (31 atoms): 24,744 s on 16 vCPUs (Intel Xeon).", "ωB97X-V single points along a path, in PySCF (31 atoms): 4,717 s on 32 vCPUs (Intel Xeon).", "ωB97X-D3(BJ) single points along a path, in PySCF (31 atoms): 4,092 s on 16 vCPUs (AMD EPYC).", "ωB97X-D3(BJ) relaxation of a complex, its vibrations, and single points in four functionals, in PySCF, 2 runs (31 atoms): 7,804 to 9,543 s each on 16 vCPUs (AMD EPYC).", "ωB97X-V relaxation of a complex, its vibrations, and single points in four functionals, in PySCF (31 atoms): 9,626 s on 32 vCPUs (Intel Xeon)."]}